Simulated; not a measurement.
{"series": "Core-level shifts of the host's atoms around a guest on a site of O next to Si on a site of Al in α-Al₂O₃", "what_changes": "the guest and the charge, and with them at times the shape or the kind of site", "about": "These values are gathered from the members' own records, and the series may have further members that aren't given here. A pair of members is compared in the methods that have both. The methods disagree on it if two put it in opposite orders, each by more than any stated margin, and it's otherwise too close to tell if one is within that margin. Signs are counted likewise. A percentage is null where the mean size is within the margin. Agreement between methods doesn't show that they're right.", "quantities": [{"quantity": "the Al 2p shift of the defect's own Al, or else of the one whose bonds it changes most, or if our count of bonds finds none, of the one within 5.5 Å that has the largest initial-state shift, against its own site in the perfect crystal (or, if it's on none, the mean of the sites), in eV", "methods_and_checks": ["Each is a ΔSCF shift in VASP, with a whole core hole, on r²SCAN's structure in a cell of 190 sites, and is positive for a higher binding energy. A small v is a vacancy. This method missed its lab check: r²SCAN's shifts of hosts' atoms were a mean 56% off those measured for the same bonds at surfaces, at interfaces and in films, mostly too large at charged defects and too small at neutral ones, and its shifts of guests were 89% off. That of Si–H in silicon had the wrong sign, and no metal's line was checked. In our tests on a few gas molecules, the frozen core of this PAW file for Al put two Al 2p shifts a mean 0.15 eV (12%) off all-electron ΔSCF's in PySCF."], "members": [{"member": "C_O–Si_Al(-1)", "note": "The Al is on or near a site of its own, 1.9 Å from the nearest part of the defect, and has 1 C at 1.86 Å and 5 O at 1.89 to 2.06 Å.", "r²SCAN": -1.76, "HSE06": -1.74, "PBEsol": -1.66}, {"member": "C_O–Si_Al(-3)", "note": "The Al is on or near a site of its own, 1.9 Å from the nearest part of the defect, and has 5 O at 1.77 to 2.22 Å and 1 C at 1.89 Å.", "r²SCAN": -2.56, "HSE06": -2.53, "PBEsol": -2.44}, {"member": "Cl_O–Si_Al(0)", "note": "The Al is on or near a site of its own, 2.1 Å from the nearest part of the defect, and has 5 O at 1.80 to 2.08 Å and 1 Cl at 2.12 Å. Another Al's initial-state shift in r²SCAN is the other way, -0.38 eV against this one's +0.30.", "r²SCAN": 0.15, "HSE06": 0.15, "PBEsol": 0.11}, {"member": "N_O–Si_Al(-2)", "note": "The Al is on or near a site of its own, 1.9 Å from the nearest part of the defect, and has 5 O at 1.77 to 2.13 Å and 1 N at 1.91 Å.", "r²SCAN": -1.39, "HSE06": -1.38, "PBEsol": -1.35}], "agreement": {"margin": 0.1, "all methods": {"on_each_member's_sign": {"agree": 4, "disagree": 0}, "on_each_pair's_order": {"agree": 6, "disagree": 0}}, "HSE06 against r²SCAN": {"on_each_member's_sign": {"agree": 4, "disagree": 0}, "on_each_pair's_order": {"agree": 6, "disagree": 0}, "mean_difference": 0.015, "mean_absolute_difference_as_percent_of_the_mean_size": 1.0, "mean_absolute_difference_in_changes_between_members_as_percent_of_their_mean_size": 1.2}, "PBEsol against r²SCAN": {"on_each_member's_sign": {"agree": 4, "disagree": 0}, "on_each_pair's_order": {"agree": 6, "disagree": 0}, "mean_difference": 0.055, "mean_absolute_difference_as_percent_of_the_mean_size": 5.1, "mean_absolute_difference_in_changes_between_members_as_percent_of_their_mean_size": 6.4}}}]}